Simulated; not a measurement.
{"subject": "Segregation of H to the Σ13 (510)[001] symmetric tilt boundary of Cu (fcc)", "series": ["Guests at the Σ13 (510)[001] symmetric tilt boundary of Cu (fcc), in which the guest changes", "H at the grain boundaries of Cu (fcc), in which the boundary changes", "H at the Σ13 (510)[001] symmetric tilt boundary of fcc metals, in which the host changes"], "method": "Plane-wave PAW r²SCAN, at a cutoff of 510 eV, with no spin–orbit coupling, zero-point energy or entropy. The periodic cell has 204 sites and one guest for every 0.98 nm² of the boundary, 9.1 Å from its images. Its size is fixed, and its second boundary, whose atoms are held, is 12.1 Å away. The learned potential PET-MAD proposed forms at the boundary from 72 starts. r²SCAN relaxed 8 of those forms, mostly the likeliest to be lowest. The perfect crystal, in a cell of 108 sites, was searched likewise. The starts had the guest both on sites and in holes, and an atom that it replaces goes to the perfect crystal. A guest beside a vacancy wasn't tried, and a large one may lie lower there. Relaxations ran to 0.015 eV/Å, looser than the program's default, on 4 k-points with a Gaussian smearing of 0.25 eV. Each energy is a single point on 25 k-points, at a smearing of 0.15 eV, with a search for lower electronic states, extrapolated to no smearing. In those the program solves a few k-points and interpolates to the rest, which isn't its default, and the search's trials take a coarser mesh. The other cells' meshes are about as dense. The other methods are such single points on r²SCAN's lowest structures, scaled to their own volume of Cu: PBEsol (480 eV, lengths × 0.9964) and RPBE (480 eV, lengths × 1.0269). Neighbours are an element's atoms up to 1.25 times as far as its nearest. A segregation energy is a form's energy less that of the guest's lowest form in the perfect crystal, so a negative one means that the boundary binds it. Whether the guest would dissolve or precipitate isn't tested.", "known_errors": "In our tests on 14 cases in metals, twice the area moved the lowest segregation energy by 0.04 eV on average (6% of the mean size, and at most 0.20 eV), and the change in the work of separation by 0.05 eV on average (5% of the mean size, and at most 0.39 eV). Harder searches on other potentials found a form over 0.05 eV lower, in the bulk or at the boundary, in none of 40 random cases, and on the faces in 1 of 40.", "lab_check": "This sort missed its lab check, of segregation energies in metals. Differences between guests' enthalpies in one metal were off by 0.43 eV, or 139% of their measured size. The median of three of our higher-energy boundaries stood for a polycrystal. Ours is the lowest site's energy at 0 K, while a measurement is made hot, and averages over many sites.", "clean_boundary": {"method": "r²SCAN", "crystal": "fcc", "sigma": 13, "disorientation_deg": 22.62, "energy_J_m2": 0.942, "excess_volume_A": 0.22, "work_of_separation_J_m2": 2.78, "roomiest_hole_radius_A": 2.04, "roomiest_hole_radius_in_the_bulk_A": 1.79, "repeat_in_coincidence_cells": 1, "found_by": "A search of 1,031 trials on interatomic potentials, ranked by the learned PET-MAD, varied the grains' slide, the boundary's number of atoms and its repeat, at the crystal's composition. r²SCAN relaxed the lowest candidates, and this is the lowest of those that ended soundly, or the simplest that ties with it. Another form lies within 3% of its energy."}, "in_the_perfect_crystal": [{"form": "interstitial", "r²SCAN": {"nearest_site_of_the_clean_cell_A": 1.79, "guest_to_neighbours_A": {"Cu": [1.83, 1.83, 1.83, 1.83, 1.83, 1.83]}, "guest_Voronoi_volume_A3": 6.1, "largest_move_of_the_host_A": 0.04, "guest_Bader_charge_e": -0.28}}, {"form": "interstitial", "r²SCAN": {"nearest_site_of_the_clean_cell_A": 1.55, "guest_to_neighbours_A": {"Cu": [1.64, 1.64, 1.64, 1.64]}, "guest_Voronoi_volume_A3": 7.0, "largest_move_of_the_host_A": 0.09, "guest_Bader_charge_e": -0.3, "above_the_lowest_eV": 0.21}}], "at_the_boundary": [{"form": "interstitial, on the plane", "such_places_per_nm2": 3.07, "r²SCAN": {"nearest_site_of_the_clean_cell_A": 1.76, "guest_to_neighbours_A": {"Cu": [1.77, 1.77, 1.88, 1.9, 2.1]}, "guest_Voronoi_volume_A3": 7.3, "largest_move_of_the_host_A": 0.1, "guest_Bader_charge_e": -0.29, "segregation_energy_eV": -0.29}}, {"form": "interstitial, 0.5 Å from the plane", "such_places_per_nm2": 6.14, "r²SCAN": {"nearest_site_of_the_clean_cell_A": 1.77, "guest_to_neighbours_A": {"Cu": [1.77, 1.86, 1.87, 1.94, 1.94]}, "guest_Voronoi_volume_A3": 7.5, "largest_move_of_the_host_A": 0.16, "guest_Bader_charge_e": -0.28, "segregation_energy_eV": -0.27}}, {"form": "interstitial, on the plane", "such_places_per_nm2": 3.07, "r²SCAN": {"nearest_site_of_the_clean_cell_A": 1.77, "guest_to_neighbours_A": {"Cu": [1.83, 1.83, 1.88, 1.89, 1.96, 1.97]}, "guest_Voronoi_volume_A3": 6.9, "largest_move_of_the_host_A": 0.1, "guest_Bader_charge_e": -0.29, "segregation_energy_eV": -0.23}}, {"form": "interstitial, 1.0 Å from the plane", "such_places_per_nm2": 12.27, "r²SCAN": {"nearest_site_of_the_clean_cell_A": 1.51, "guest_to_neighbours_A": {"Cu": [1.73, 1.74, 1.76, 1.77]}, "guest_Voronoi_volume_A3": 8.1, "largest_move_of_the_host_A": 0.31, "guest_Bader_charge_e": -0.3, "segregation_energy_eV": -0.21}}, {"form": "interstitial, 1.0 Å from the plane", "such_places_per_nm2": 6.14, "r²SCAN": {"nearest_site_of_the_clean_cell_A": 1.61, "guest_to_neighbours_A": {"Cu": [1.77, 1.78, 1.79, 1.8, 2.21]}, "guest_Voronoi_volume_A3": 8.2, "largest_move_of_the_host_A": 0.24, "guest_Bader_charge_e": -0.26, "segregation_energy_eV": -0.19}}, {"form": "interstitial, 1.3 Å from the plane", "such_places_per_nm2": 12.27, "r²SCAN": {"nearest_site_of_the_clean_cell_A": 1.5, "guest_to_neighbours_A": {"Cu": [1.71, 1.75, 1.78, 1.81]}, "guest_Voronoi_volume_A3": 8.2, "largest_move_of_the_host_A": 0.3, "guest_Bader_charge_e": -0.28, "segregation_energy_eV": -0.19}}], "lowest_form": {"segregation_energy_eV": {"r²SCAN": -0.29, "PBEsol": -0.28, "RPBE": -0.23}, "agreement": "The methods agree on the sign. In r²SCAN, PBEsol and RPBE the boundary binds the guest. They span 0.06 eV, or 21% of the largest."}, "cohesion": {"method": "The cell is parted at the weakest cut that was found for the clean boundary (others may be as weak) by 13 Å of vacuum, with a dipole correction, and relaxed. The change in the work of separation is the guest's energy on the faces less that in its lowest form at the boundary (Rice and Wang's measure), so a positive one strengthens it and a negative one embrittles it. This is ideal brittle parting, with no plasticity, and it matters only as far as the guest gathers there. r²SCAN relaxed 6 of the potential's forms on the faces.", "lab_check": "This sort passed its lab check, of the sign of a guest's effect on cohesion in metals. Most of those measurements are loose, and the size of the change is unchecked.", "with_the_guest_in_its_lowest_form_on_or_just_under_either_face": {"form": "added, 0.6 Å beyond the outermost plane of a face", "r²SCAN": {"guest_to_neighbours_A": {"Cu": [1.7, 1.82, 1.83]}, "largest_move_of_the_host_A": 0.11, "guest_Bader_charge_e": -0.32, "change_in_work_function_eV": 0.03, "segregation_energy_eV": -0.71}, "change_in_work_of_separation_eV_per_guest": {"r²SCAN": -0.43, "PBEsol": -0.35, "RPBE": -0.35}, "at_this_coverage": {"r²SCAN": {"J_m2": -0.07, "percent_of_the_clean_work": -2.5}}, "agreement": "The methods agree on the sign. In r²SCAN, PBEsol and RPBE it lowers the work of separation of the boundary. They span 0.08 eV, or 19% of the largest."}, "with_the_guest_left_where_that_cut_finds_it": {"form": "added, 0.3 Å beneath the outermost plane of a face, though open to the vacuum", "r²SCAN": {"guest_to_neighbours_A": {"Cu": [1.84, 1.85, 1.86, 1.87]}, "largest_move_of_the_host_A": 0.06, "guest_Bader_charge_e": -0.3, "change_in_work_function_eV": 0.0, "segregation_energy_eV": -0.67}, "change_in_work_of_separation_eV_per_guest": {"r²SCAN": -0.38, "PBEsol": -0.33, "RPBE": -0.31}, "at_this_coverage": {"r²SCAN": {"J_m2": -0.06, "percent_of_the_clean_work": -2.2}}, "agreement": "The methods agree on the sign. In r²SCAN, PBEsol and RPBE it lowers the work of this parting, which isn't the easiest. They span 0.07 eV, or 18% of the largest."}}, "structure": {"about": "The lowest form at the boundary, relaxed in r²SCAN, in Å, from the guest outwards. The boundary is normal to z.", "cell": [[10.727, 0.0, 0.0], [0.0, 9.116, 0.0], [0.0, 0.0, 24.288]], "atoms": "H 0.00 0.00 0.00; Cu -0.02 1.32 -1.17; Cu -0.01 1.32 1.18; Cu 1.86 -0.28 -0.02; Cu -1.88 -0.27 0.02; Cu -0.01 -2.10 0.01; Cu -0.01 -0.77 -2.31; Cu -0.01 -0.77 2.33; Cu 1.78 0.97 -2.76; Cu -0.01 3.44 0.01; Cu 1.79 0.97 2.78; Cu -1.81 0.97 -2.76; Cu -1.81 0.97 2.77; Cu 1.78 -2.36 -1.91; Cu 1.78 -2.36 1.92; Cu -1.80 -2.36 -1.91; Cu -1.80 -2.36 1.92; Cu 1.77 3.13 -1.51; Cu 1.78 3.13 1.53; Cu -1.80 3.13 -1.51; Cu -1.80 3.12 1.53; Cu 3.56 1.33 1.16; Cu 3.56 1.33 -1.15; Cu -3.58 1.33 -1.15; Cu -3.59 1.33 1.17; Cu 3.58 -2.10 0.01; Cu -3.60 -2.10 0.01; Cu -0.01 2.82 -3.15; Cu -0.01 2.83 3.16; Cu 3.56 -0.77 -2.23; Cu 3.56 -0.77 2.25; Cu -3.59 -0.77 -2.24; Cu 1.78 -3.91 0.01; Cu -3.58 -0.77 2.25; Cu -1.80 -3.92 0.01; Cu -0.01 -4.08 -1.77; Cu -0.01 -4.08 1.78; Cu -0.01 0.67 -4.45; Cu -0.01 0.67 4.47; Cu 1.78 -1.08 -4.12; Cu -1.81 -1.08 -4.12; Cu 1.78 -1.08 4.13; Cu -1.81 -1.08 4.13; Cu -0.01 -2.76 -3.82; Cu -0.01 -2.75 3.83; Cu 3.56 3.44 0.01; Cu -3.58 3.44 0.01; Cu 5.35 -0.24 -0.01; Cu 3.57 2.83 -3.15; Cu 3.57 2.83 3.17; Cu -3.59 2.83 -3.15; Cu -3.59 2.83 3.17; Cu 3.57 -4.09 -1.77; Cu 1.78 2.46 -4.83; Cu 3.56 -4.08 1.78; Cu -1.81 2.46 -4.83; Cu 1.78 2.46 4.84; Cu -3.59 -4.09 -1.77; Cu -1.81 2.46 4.84; Cu -3.59 -4.09 1.78; Cu 3.57 0.66 -4.45; Cu 3.57 0.66 4.47; Cu -3.60 0.66 -4.45; Cu -3.60 0.66 4.47; Cu 3.56 -2.75 -3.80; Cu 3.56 -2.74 3.82; Cu -3.59 -2.75 -3.81; Cu -3.59 -2.74 3.82; Cu 1.78 -4.48 -3.49; Cu 1.78 -4.47 3.50; Cu -1.80 -4.48 -3.49; Cu -1.80 -4.48 3.50; Cu -0.02 -1.38 -5.92; Cu 5.35 0.96 -2.74; Cu -0.02 -1.38 5.94; Cu 5.35 0.96 2.76; Cu 5.35 -2.36 -1.90; Cu 5.35 -2.36 1.91; Cu 5.35 3.12 -1.51; Cu 5.35 3.12 1.53; Cu 1.77 0.35 -6.22; Cu -1.81 0.35 -6.22; Cu 1.77 0.35 6.23; Cu -1.81 0.35 6.23; Cu 5.35 -3.92 0.01; Cu 1.77 -3.12 -5.59; Cu -1.81 -3.12 -5.59; Cu 1.77 -3.12 5.60; Cu -1.81 -3.12 5.60; Cu -0.02 4.24 -5.21; Cu -0.02 4.24 5.22; Cu 5.35 -1.08 -4.10; Cu 5.35 -1.08 4.12; Cu -0.02 2.09 -6.55; Cu -0.02 2.09 6.56; Cu 3.56 -1.38 -5.92; Cu 3.56 -1.38 5.94; Cu -3.60 -1.38 -5.92; Cu -3.60 -1.38 5.94; Cu 3.56 4.24 -5.21; Cu 5.35 2.46 -4.83; Cu 3.56 4.25 5.23; Cu 5.35 2.46 4.84; Cu -3.59 4.24 -5.21; Cu -3.59 4.25 5.22; Cu 3.56 2.09 -6.55; Cu 3.56 2.09 6.56; Cu -3.59 2.09 -6.55; Cu -3.59 2.09 6.56; Cu 5.35 -4.47 -3.48; Cu 5.35 -4.47 3.50; Cu -0.02 0.05 -8.03; Cu -0.02 0.05 8.04; Cu 1.77 -1.69 -7.69; Cu -1.81 -1.69 -7.69; Cu 1.77 -1.69 7.70; Cu -1.81 -1.69 7.70; Cu -0.02 -3.48 -7.31; Cu -0.02 -3.48 7.33; Cu 1.77 3.85 -6.93; Cu -1.81 3.85 -6.93; Cu 1.77 3.84 6.94; Cu -1.81 3.84 6.94; Cu 5.35 0.35 -6.22; Cu 5.35 0.35 6.23; Cu 5.35 -3.12 -5.59; Cu 5.35 -3.12 5.60; Cu 1.77 1.72 -8.33; Cu -1.81 1.72 -8.33; Cu 1.77 1.72 8.34; Cu -1.81 1.72 8.34; Cu 3.56 0.05 -8.03; Cu 3.56 0.05 8.04; Cu -3.59 0.05 -8.03; Cu -3.60 0.05 8.04; Cu 3.56 -3.48 -7.32; Cu 3.56 -3.48 7.33; Cu -3.59 -3.48 -7.32; Cu -3.60 -3.48 7.33; Cu -0.02 3.45 -8.65; Cu -0.02 3.44 8.67; Cu 5.34 -1.69 -7.69; Cu 5.34 -1.69 7.71; Cu 5.35 3.84 -6.93; Cu 5.35 3.84 6.94; Cu -0.02 -1.99 -9.39; Cu -0.02 -1.99 9.40; Cu 1.77 -3.86 -8.99; Cu -1.81 -3.86 -8.99; Cu 1.77 -3.86 9.00; Cu -1.81 -3.86 9.00; Cu 3.56 3.45 -8.65; Cu 3.56 3.44 8.67; Cu -3.60 3.44 -8.65; Cu -3.60 3.44 8.67; Cu 5.34 1.72 -8.33; Cu 1.77 -0.26 -9.90; Cu 5.34 1.72 8.34; Cu -1.81 -0.26 -9.90; Cu 1.76 -0.26 9.91; Cu -1.81 -0.26 9.91; Cu 3.55 -1.99 -9.40; Cu 3.55 -1.99 9.41; Cu -3.60 -1.99 -9.40; Cu -3.60 -1.99 9.41; Cu -0.02 1.33 -10.24; Cu -0.02 1.33 10.25; Cu 3.55 1.33 -10.24; Cu 3.55 1.33 10.25; Cu -3.60 1.33 -10.24; Cu -3.60 1.33 10.25; Cu 1.77 3.05 -10.37; Cu -1.81 3.05 -10.37; Cu 1.77 3.05 10.38; Cu -1.81 3.05 10.38; Cu 5.34 -3.86 -8.99; Cu 5.34 -3.86 9.00; Cu 5.34 -0.26 -9.89; Cu 5.34 -0.26 9.91; Cu 1.77 -2.35 -10.98; Cu -1.81 -2.35 -10.98; Cu 1.77 -2.35 10.99; Cu -1.81 -2.35 10.99; Cu -0.02 -4.15 -10.62; Cu -0.02 -4.15 10.63; Cu 3.55 -4.15 -10.62; Cu 3.55 -4.15 10.63; Cu -3.60 -4.15 -10.62; Cu -3.60 -4.15 10.63; Cu 5.34 3.05 -10.37; Cu 5.34 3.05 10.38; Cu -0.02 -0.78 -12.14; Cu 1.77 1.06 -12.14; Cu -1.81 1.06 -12.14; Cu 5.34 -2.35 -10.98; Cu 5.34 -2.35 10.99; Cu -0.02 2.89 -12.14; Cu 3.55 -0.78 -12.14; Cu -3.60 -0.78 -12.14; Cu 3.55 2.89 -12.14; Cu -3.60 2.89 -12.14; Cu 1.77 -4.46 -12.14; Cu -1.81 -4.46 -12.14; Cu 5.34 1.06 -12.14; Cu 5.34 -4.46 -12.14"}, "run_times": ["relaxations with the learned potential PET-MAD, which propose the guest's sites, 4 runs (108 to 204 atoms): 102 to 657 s each on 16 vCPUs (AMD EPYC).", "r²SCAN relaxation, 4 runs (108 to 109 atoms): 88 to 108 s each on 8 vCPUs (AMD EPYC).", "r²SCAN single point, with a search for lower electronic states, in the DFT code, 3 runs (108 to 204 atoms): 36 to 81 s each on one H200.", "r²SCAN single point, with a search for lower electronic states, in the DFT code, 2 runs (109 atoms): 390 to 593 s each on 16 vCPUs (AMD EPYC, Intel Xeon).", "PBEsol stresses of the perfect crystal, for its lattice, in the DFT code (1 atoms): 4 s on 16 vCPUs (AMD EPYC).", "PBEsol single point, with a search for lower electronic states, in the DFT code, 2 runs (108 to 109 atoms): 22 s each on one H200.", "RPBE stresses of the perfect crystal, for its lattice, in the DFT code (1 atoms): 5 s on 16 vCPUs (AMD EPYC).", "RPBE single point, with a search for lower electronic states, in the DFT code (109 atoms): 28 s on one H200.", "RPBE single point, with a search for lower electronic states, in the DFT code, 6 runs (108 to 205 atoms): 30 to 57 s each on one H100.", "r²SCAN relaxation, 9 runs (204 to 205 atoms): 195 to 675 s each on 16 vCPUs (AMD EPYC, AMD EPYC 9755, Intel Xeon).", "r²SCAN relaxation, 9 runs (203 to 205 atoms): 13 to 29 s each on one H100.", "r²SCAN single point, with a search for lower electronic states, in the DFT code, 9 runs (204 to 205 atoms): 58 to 87 s each on one H100.", "PBEsol single point, with a search for lower electronic states, in the DFT code, 5 runs (204 to 205 atoms): 35 to 48 s each on one H100.", "r²SCAN relaxation (204 atoms): 20 s on one H200."]}